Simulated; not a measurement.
{"formula": "Ag2ZrF6", "space_group": "C2/c", "property": "orbital make-up of the electronic states", "method": {"name": "r²SCAN, with Löwdin's projections of the states", "program": "our DFT code", "known_error": "In our tests on 61 crystals, our DFT code and VASP agreed within 0.05 eV on a centre and 1 point on a share nine times in ten, but another choice of orbitals often changes a share by 10 to 60% of itself, and typically moves a centre by 0.1 eV, or by 0.3 for an early metal's d and 0.7 for a metal's p."}, "notes": ["Our DFT code projects the states on free atoms' orbitals, made orthogonal by Löwdin's method, and our own script averages over energy, so counts and shares are approximate.", "A shell's centre is the mean energy of the middle 80% of its filled states, over all its element's atoms, and its marks are the means around their 10% and 90% points. Its count includes its share of the bonds, so a formally empty shell has one too.", "What a shell has below the lowest energy that is counted, as in the 2s bands of N, O and F, is left out, so its count can be short.", "Energies are from the valence-band top, and states are counted down to −12 eV. A shell may have gaps between its marks, so its centre is a mean and needn't be a level. Weight in a distant band can pull a mark far out, and the centre too.", "The shares of the highest filled and the lowest empty state are means over any states that are degenerate with them. Those within 0.3 eV can differ, since a flatter band nearby can outweigh that state.", "The remaining notes are on the crystal's structure and ground state.", "r²SCAN puts Cu's and Ag's filled d levels too high, so such a compound's gap is typically 1 to 2 eV too narrow, and can close."], "caution": "Some of these results are doubtful; see the notes after them.", "values": {"filled_shells": {"Ag 4d": {"electrons_per_atom": 10.0, "centre_eV": -0.69, "lower_mark_eV": -2.2, "upper_mark_eV": -0.2}, "Zr 4d": {"electrons_per_atom": 1.5, "centre_eV": -5.36, "lower_mark_eV": -6.3, "upper_mark_eV": -3.3}, "F 2p": {"electrons_per_atom": 5.6, "centre_eV": -4.06, "lower_mark_eV": -5.7, "upper_mark_eV": -2.5}}, "shares_within_0.3_eV_of_the_valence_band_top_percent": {"Ag 4d": 82, "F 2p": 17, "the rest": 1}, "shares_within_0.3_eV_of_the_conduction_band_bottom_percent": {"F 2p": 5, "Zr 4d": 4, "Ag 4d": 1, "the rest": 90}, "shares_of_the_highest_filled_state_percent": {"Ag 4d": 78, "F 2p": 21}, "shares_of_the_lowest_empty_state_percent": {"F 2p": 3, "Zr 4d": 3, "Ag 4d": 1, "the rest": 92}}, "structure": {"cell": {"a": 6.363, "b": 10.996, "c": 6.768, "beta": 94.29}, "sites": [["Ag", "8f", 0.0105, 0.1618, 0.0085], ["Zr", "4e", 0, 0.5489, 0.25], ["F", "8f", 0.0436, 0.3969, 0.0535], ["F", "8f", 0.1964, 0.2995, 0.7255], ["F", "8f", 0.1986, 0.0118, 0.6766]], "relaxed_in": "r²SCAN", "starting_structure": "a guess, made by putting other elements into another crystal's structure, and relaxing or resizing it with learned potentials"}, "ground_state": {"method": "r²SCAN", "program": "our DFT code", "energy_above_hull_meV_per_atom": 0, "magnetic_order": "none"}, "notes_on_the_results": {"notes": ["The rest of the states lies in shells that aren't named, such as most elements' outer s, or in no orbital, as between the atoms. At the conduction-band bottom it is so large that the named shells are a poor description. Most metals' empty p shells aren't projected on, so their neighbours' counts and shares take in part of that weight.", "The remaining notes are on the crystal's structure and ground state.", "Learned potentials relaxed some other structures of this formula and put them higher, and DFT didn't calculate them, so one may still be lower."]}, "run_times": {"this_property": ["Our DFT code, r²SCAN single point with density of states (18 atoms, 100 k-points, 900-point k-mesh for the density of states): 35 s on 16 vCPUs (AMD EPYC)."]}}